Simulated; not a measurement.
{"material": "Cmc2₁ HfGeTe₄(010) on Pnma Sb₂Se₃(100)", "family": "junctions of semiconductors and insulators", "design": {"substrate": "Sb2Se3", "film": "HfGeTe4", "fit": 1}, "method": "One abrupt interface between two stoichiometric slabs in vacuum, at 0 K, with the film strained to the substrate. Indices are on the axes of each space group's standard setting. Each crystal was relaxed beforehand in r²SCAN+rVV10 in VASP. The learned potential PET-MAD ranked its faces and endings, and with D3 chose the arrangement, and but for magnetic metals and some other magnets set the film's thinning and inner displacements and each slab's far face, which DFT holds as they are. r²SCAN+rVV10 in our DFT code (PAW, 480 eV, dipole correction) relaxed up to 6 Å on each side of the interface, and the same atoms of each slab alone, for up to three pairs of endings. The values are those of the pair with the highest work of separation less the cost of its two cuts, which is the potential's less what the bare slabs gain in DFT. Band edges are those of the unstrained bulk crystals in HSE06, plus any spin–orbit shift from r²SCAN in VASP, lined up by the atoms' potentials in each slab's middle, and followed to the interface along any field there.", "check_against_measurements": {"summary": "The valence offsets were compared with published measurements on 103 pairs, whatever face was measured, and the conduction offsets on 40, many of them derived from measured gaps. They were 0.91 and 0.93 eV off (root mean square). Half of the valence offsets were within 0.38 eV, but 19 missed by over 1 eV, and the worst by 3.9 eV. Sorted afterwards, those with a face that is said to be made neutral by a partly filled plane, or with a warning of a field, did no better than predicting no change, and those with a gap of over 6 eV were about 1.2 eV off. The work and the dipole are unchecked. About a fifth of the library was added after this comparison: most of its magnets, ordered alloys and semimetals, every crystal of over 24 atoms, and those with Pr, Nd or a noble gas.", "properties": {"valence offset": {"bar": "missed, with a mean error in a change of 0.92 eV, against a bar of 0.35 and 1.76 for predicting no change", "least_change_taken_as_resolved": "0.95 eV"}, "conduction offset": {"bar": "missed, with a mean error in a change of 0.70 eV, against a bar of 0.35 and 1.42 for predicting no change", "least_change_taken_as_resolved": "0.95 eV"}}}, "known_limit": "Our DFT code often warns that a k-mesh, which is shifted off Γ, lacks the crystal's symmetry. For 107 bulk crystals with that warning, the HSE06 gaps were within 0.1 eV of VASP's. Its effect on the slabs is untested.", "warnings": ["Spin–orbit coupling may close or invert HfGeTe₄'s gap, which these edges don't allow for, so they may be out by a few tenths of an eV.", "Nothing tests how far the two crystals would react in time, or whether this interface could be grown. Other faces, endings or oxygen contents can give very different values."], "substrate": {"formula": "Sb2Se3", "space_group": "Pnma", "lattice_lengths_A": [11.993, 3.991, 11.636], "face": "(100)", "cells_in_the_ending": 1, "outer_planes_before_relaxing": "Se, SbSe at 0.9 Å, SbSe at 2.0 Å, SbSe at 3.0 Å", "on_the_relaxed_bare_face": "each element's outermost atom lies at a depth of 0.0 Å for Se and 0.9 Å for Sb", "hse06_gap_eV": 1.34, "r2scan_rvv10_gap_without_spin_orbit_coupling_eV": 1.12, "spin_orbit_coupling_included": true, "bare_ionisation_energy_eV": 5.47, "bare_electron_affinity_eV": 4.13}, "film": {"formula": "HfGeTe4", "space_group": "Cmc2_1", "lattice_lengths_A": [3.98, 16.195, 11.036], "face": "(010)", "cells_in_the_ending": 1, "outer_planes_before_relaxing": "Te, Te at 1.3 Å, Te at 1.6 Å, Hf at 2.2 Å", "on_the_relaxed_bare_face": "each element's outermost atom lies at a depth of 0.0 Å for Te, 2.1 Å for Hf and 3.2 Å for Ge", "note": "The lattice lengths are the unstrained crystal's, and the bare levels the strained film's.", "hse06_gap_eV": 0.65, "r2scan_rvv10_gap_without_spin_orbit_coupling_eV": 0.48, "spin_orbit_coupling_included": true, "bare_ionisation_energy_eV": 4.75, "bare_electron_affinity_eV": 4.1}, "fit": "3 cells of HfGeTe₄(010) on 3 of Sb₂Se₃(100), with [10-1] along [010], in 139.3 Å² and 228 atoms; the film is strained by +3.8% and +1.8% in the plane and −2.5% along its normal", "values": {"valence_offset_eV": 0.75, "conduction_offset_eV": 0.06, "work_of_separation_J_per_m2": 0.17, "shortest_distance_across_A": 3.19, "interface_dipole_eV": 0.03, "alignment": "between types I and II, as the two conduction edges are nearly level"}, "standard_errors": {}, "definitions": {"valence_offset_eV": "The film's valence edge less the substrate's.", "conduction_offset_eV": "The film's conduction edge less the substrate's.", "work_of_separation_J_per_m2": "The energy to part the interface into two relaxed slabs, with the film still strained.", "shortest_distance_across_A": "The shortest distance between an atom of the substrate and one of the film.", "interface_dipole_eV": "How far joining raises the film's levels against the substrate's, from where a common vacuum level puts them."}, "search": ["the learned potential PET-MAD, with D3's dispersion, relaxed 32 placings, and has a work of separation of 0.17 J/m² for this one", "Sb₂Se₃ ends, before relaxing and in one cell of its face, in Se, SbSe at 0.9 Å, SbSe at 2.0 Å, SbSe at 3.0 Å", "HfGeTe₄ ends, before relaxing and in one cell of its face, in Te, Te at 1.3 Å, Te at 1.6 Å, Hf at 2.2 Å"], "other_endings": [], "bonding": "shortest distance across 3.19 Å (Te–Se, the film's atom first); contacts within 1.17 times their covalent radii and 0.7 Å of both atoms' shortest: none", "structure": {"cell_A": [[-11.974, 0.0, 0.0], [-3.991, -11.636, 0.0], [0.0, 0.0, 61.44]], "symbols": "Se Sb Se Se Sb Sb Se Se Sb Se Se Sb Se Se Sb Sb Se Se Sb Se Se Sb Se Se Sb Sb Se Se Sb Se Se Sb Se Se Sb Sb Se Se Sb Se Se Sb Se Se Sb Sb Se Se Sb Se Se Sb Se Se Sb Sb Se Se Sb Se Se Sb Se Se Sb Sb Se Se Sb Se Se Sb Se Se Sb Sb Se Se Sb Se Se Sb Se Se Sb Sb Se Se Sb Se Se Sb Se Se Sb Sb Se Se Sb Se Se Sb Se Se Sb Sb Se Se Sb Se Se Sb Se Se Sb Sb Se Se Sb Se Te Te Te Hf Te Ge Ge Te Hf Te Te Te Te Te Te Hf Te Ge Ge Te Hf Te Te Te Te Te Te Hf Te Ge Ge Te Hf Te Te Te Te Te Te Hf Te Ge Ge Te Hf Te Te Te Te Te Te Hf Te Ge Ge Te Hf Te Te Te Te Te Te Hf Te Ge Ge Te Hf Te Te Te Te Te Te Hf Te Ge Ge Te Hf Te Te Te Te Te Te Hf Te Ge Ge Te Hf Te Te Te Te Te Te Hf Te Ge Ge Te Hf Te Te Te", "substrate_atoms": 120, "positions_from_the_learned_potential_A": [[-10.98, -9.42, 6.58], [-8.99, -11.11, 7.46], [-8.99, -6.36, 7.4], [-10.98, -1.55, 8.58], [-10.98, -7.59, 8.65], [-8.99, -3.76, 9.56], [-8.98, -10.14, 9.83], [-10.98, -5.22, 10.67], [-10.98, -0.42, 10.91], [-8.98, -2.25, 11.73], [-10.98, -8.07, 12.69], [-8.98, -6.26, 13.47], [-8.98, -11.0, 13.68], [-10.98, -4.33, 14.57], [-10.98, -9.64, 14.85], [-8.98, -2.0, 15.57], [-8.98, -7.3, 15.85], [-10.98, -0.63, 16.74], [-10.98, -5.38, 16.95], [-8.98, -3.57, 17.73], [-10.98, -9.39, 18.69], [-8.98, -11.2, 19.46], [-8.98, -6.45, 19.68], [-10.98, -1.49, 20.57], [-10.98, -7.81, 20.85], [-8.98, -3.82, 21.57], [-8.98, -10.15, 21.85], [-10.98, -5.18, 22.74], [-10.98, -0.44, 22.95], [-8.98, -2.25, 23.73], [-10.93, -8.06, 24.66], [-8.95, -6.23, 25.47], [-8.94, -11.05, 25.73], [-10.99, -4.35, 26.57], [-10.95, -9.59, 26.82], [-9.0, -1.8, 27.66], [-8.94, -7.32, 27.83], [-10.94, -0.55, 29.0], [-10.97, -5.34, 28.95], [-9.0, -3.62, 29.68], [-6.99, -9.42, 6.58], [-5.0, -11.11, 7.46], [-5.0, -6.36, 7.4], [-6.99, -1.55, 8.58], [-6.99, -7.59, 8.65], [-4.99, -3.76, 9.56], [-4.99, -10.14, 9.83], [-6.99, -5.22, 10.67], [-6.99, -0.42, 10.91], [-4.99, -2.25, 11.73], [-6.99, -8.07, 12.69], [-4.99, -6.26, 13.47], [-4.99, -11.0, 13.68], [-6.99, -4.33, 14.57], [-6.99, -9.64, 14.85], [-4.99, -2.0, 15.57], [-4.99, -7.3, 15.85], [-6.99, -0.63, 16.74], [-6.99, -5.38, 16.95], [-4.99, -3.57, 17.73], [-6.99, -9.39, 18.69], [-4.99, -11.2, 19.46], [-4.99, -6.45, 19.68], [-6.99, -1.49, 20.57], [-6.99, -7.81, 20.85], [-4.99, -3.82, 21.57], [-4.99, -10.15, 21.85], [-6.99, -5.18, 22.74], [-6.99, -0.44, 22.95], [-4.99, -2.25, 23.73], [-6.96, -8.07, 24.66], [-4.95, -6.23, 25.46], [-4.98, -11.06, 25.76], [-6.95, -4.27, 26.48], [-6.95, -9.58, 26.83], [-4.94, -1.76, 27.72], [-4.97, -7.35, 27.81], [-6.99, -0.53, 28.89], [-6.97, -5.34, 28.81], [-4.9, -3.65, 29.75], [-14.97, -9.42, 6.58], [-12.98, -11.11, 7.46], [-12.98, -6.36, 7.4], [-2.99, -1.55, 8.58], [-3.0, -7.59, 8.65], [-12.98, -3.76, 9.56], [-12.97, -10.14, 9.83], [-3.0, -5.22, 10.67], [-3.0, -0.42, 10.91], [-1.0, -2.25, 11.73], [-2.99, -8.07, 12.69], [-12.97, -6.26, 13.47], [-12.97, -11.0, 13.68], [-2.99, -4.33, 14.57], [-14.97, -9.64, 14.85], [-1.0, -2.0, 15.57], [-12.97, -7.3, 15.85], [-2.99, -0.63, 16.74], [-2.99, -5.38, 16.95], [-12.97, -3.57, 17.73], [-14.97, -9.39, 18.69], [-12.97, -11.2, 19.46], [-12.97, -6.45, 19.68], [-2.99, -1.49, 20.57], [-2.99, -7.81, 20.85], [-12.97, -3.82, 21.57], [-12.97, -10.15, 21.85], [-2.99, -5.18, 22.74], [-2.99, -0.44, 22.95], [-1.0, -2.25, 23.73], [-2.99, -8.07, 24.65], [-12.94, -6.23, 25.48], [-12.95, -11.0, 25.71], [-2.95, -4.36, 26.58], [-14.95, -9.57, 26.82], [-0.99, -1.79, 27.83], [-12.94, -7.38, 27.81], [-3.0, -0.51, 29.05], [-2.92, -5.36, 28.95], [-12.95, -3.63, 29.87], [-15.34, -10.2, 54.86], [-3.01, -1.6, 53.66], [-12.17, -9.15, 53.32], [-0.41, -0.36, 52.77], [-8.9, -10.34, 51.75], [-12.45, -11.22, 51.6], [-6.47, -11.22, 50.95], [-14.89, -10.35, 50.8], [-9.04, -8.1, 49.78], [-6.2, -9.14, 49.24], [-11.66, -9.38, 48.96], [-9.4, -10.17, 47.65], [-14.72, -8.24, 47.05], [-6.34, -11.3, 45.74], [-12.85, -11.09, 45.45], [-1.06, -2.29, 44.91], [-8.23, -8.4, 43.84], [-11.78, -9.32, 43.74], [-3.12, -1.54, 43.06], [-14.22, -8.4, 42.96], [-9.71, -10.04, 41.88], [-6.86, -11.08, 41.34], [-11.0, -7.44, 41.06], [-6.07, -0.47, 39.75], [-15.39, -10.18, 39.15], [-3.01, -1.61, 37.84], [-12.19, -9.15, 37.55], [-0.39, -0.36, 37.02], [-8.89, -10.35, 36.02], [-12.46, -11.23, 35.84], [-6.46, -11.24, 35.19], [-14.89, -10.35, 35.05], [-9.06, -8.15, 34.05], [-6.18, -9.16, 33.47], [-11.65, -9.38, 33.11], [-9.34, -10.22, 31.92], [-12.67, -2.45, 54.86], [-4.34, -5.48, 53.66], [-9.51, -1.39, 53.32], [-1.75, -4.23, 52.77], [-6.24, -2.58, 51.75], [-9.79, -3.46, 51.6], [-3.81, -3.46, 50.95], [-12.23, -2.59, 50.8], [-6.38, -0.35, 49.78], [-3.53, -1.38, 49.24], [-9.0, -1.62, 48.96], [-6.74, -2.41, 47.65], [-12.06, -0.48, 47.05], [-3.68, -3.54, 45.74], [-10.19, -3.34, 45.45], [-2.39, -6.17, 44.91], [-5.57, -0.64, 43.84], [-9.12, -1.56, 43.74], [-4.45, -5.42, 43.06], [-11.56, -0.65, 42.96], [-7.05, -2.29, 41.88], [-4.2, -3.32, 41.34], [-12.33, -11.32, 41.06], [-7.4, -4.35, 39.75], [-12.73, -2.42, 39.15], [-4.34, -5.48, 37.84], [-9.53, -1.4, 37.55], [-1.72, -4.24, 37.03], [-6.23, -2.6, 36.04], [-9.8, -3.47, 35.84], [-3.8, -3.46, 35.2], [-12.24, -2.6, 35.04], [-6.38, -0.35, 34.06], [-3.52, -1.4, 33.46], [-9.0, -1.58, 33.23], [-6.72, -2.43, 32.03], [-14.0, -6.32, 54.86], [-5.67, -9.36, 53.66], [-10.84, -5.27, 53.32], [-3.08, -8.11, 52.77], [-7.57, -6.46, 51.75], [-11.12, -7.34, 51.6], [-5.14, -7.34, 50.95], [-13.56, -6.47, 50.8], [-7.71, -4.23, 49.78], [-4.87, -5.26, 49.24], [-10.33, -5.5, 48.96], [-8.07, -6.29, 47.65], [-13.39, -4.36, 47.05], [-5.01, -7.42, 45.74], [-11.52, -7.21, 45.45], [-3.72, -10.04, 44.91], [-6.9, -4.52, 43.84], [-10.45, -5.44, 43.74], [-5.78, -9.3, 43.06], [-12.89, -4.52, 42.96], [-8.38, -6.16, 41.88], [-5.53, -7.2, 41.34], [-9.67, -3.56, 41.06], [-8.73, -8.23, 39.75], [-14.06, -6.3, 39.15], [-5.67, -9.36, 37.84], [-10.86, -5.28, 37.55], [-3.05, -8.12, 37.03], [-7.57, -6.49, 36.01], [-11.13, -7.35, 35.84], [-5.13, -7.35, 35.2], [-13.56, -6.47, 35.05], [-7.72, -4.24, 34.08], [-4.85, -5.26, 33.48], [-10.31, -5.49, 33.1], [-7.98, -6.37, 32.01]], "relaxed_positions_A": [[-10.98, -9.42, 6.58], [-8.99, -11.11, 7.46], [-8.99, -6.36, 7.4], [-10.98, -1.55, 8.58], [-10.98, -7.59, 8.65], [-8.99, -3.76, 9.56], [-8.98, -10.14, 9.83], [-10.98, -5.22, 10.67], [-10.98, -0.42, 10.91], [-8.98, -2.25, 11.73], [-10.98, -8.07, 12.69], [-8.98, -6.26, 13.47], [-8.98, -11.0, 13.68], [-10.98, -4.33, 14.57], [-10.98, -9.64, 14.85], [-8.98, -2.0, 15.57], [-8.98, -7.3, 15.85], [-10.98, -0.63, 16.74], [-10.98, -5.38, 16.95], [-8.98, -3.57, 17.73], [-10.98, -9.39, 18.69], [-8.98, -11.2, 19.46], [-8.98, -6.45, 19.68], [-10.98, -1.49, 20.57], [-10.98, -7.81, 20.85], [-8.98, -3.82, 21.57], [-8.98, -10.15, 21.85], [-10.98, -5.18, 22.74], [-10.98, -0.44, 22.95], [-8.98, -2.25, 23.73], [-10.92, -8.08, 24.65], [-8.95, -6.24, 25.45], [-8.94, -11.04, 25.72], [-10.99, -4.36, 26.55], [-10.95, -9.6, 26.82], [-9.0, -1.81, 27.62], [-8.94, -7.31, 27.82], [-10.93, -0.56, 28.96], [-10.96, -5.32, 28.94], [-9.0, -3.61, 29.67], [-6.99, -9.42, 6.58], [-5.0, -11.11, 7.46], [-5.0, -6.36, 7.4], [-6.99, -1.55, 8.58], [-6.99, -7.59, 8.65], [-4.99, -3.76, 9.56], [-4.99, -10.14, 9.83], [-6.99, -5.22, 10.67], [-6.99, -0.42, 10.91], [-4.99, -2.25, 11.73], [-6.99, -8.07, 12.69], [-4.99, -6.26, 13.47], [-4.99, -11.0, 13.68], [-6.99, -4.33, 14.57], [-6.99, -9.64, 14.85], [-4.99, -2.0, 15.57], [-4.99, -7.3, 15.85], [-6.99, -0.63, 16.74], [-6.99, -5.38, 16.95], [-4.99, -3.57, 17.73], [-6.99, -9.39, 18.69], [-4.99, -11.2, 19.46], [-4.99, -6.45, 19.68], [-6.99, -1.49, 20.57], [-6.99, -7.81, 20.85], [-4.99, -3.82, 21.57], [-4.99, -10.15, 21.85], [-6.99, -5.18, 22.74], [-6.99, -0.44, 22.95], [-4.99, -2.25, 23.73], [-6.96, -8.08, 24.66], [-4.94, -6.24, 25.44], [-4.98, -11.05, 25.74], [-6.94, -4.27, 26.45], [-6.95, -9.58, 26.83], [-4.94, -1.76, 27.69], [-4.97, -7.34, 27.8], [-7.0, -0.54, 28.84], [-6.97, -5.32, 28.8], [-4.88, -3.62, 29.73], [-14.97, -9.42, 6.58], [-12.98, -11.11, 7.46], [-12.98, -6.36, 7.4], [-2.99, -1.55, 8.58], [-3.0, -7.59, 8.65], [-12.98, -3.76, 9.56], [-12.97, -10.14, 9.83], [-3.0, -5.22, 10.67], [-3.0, -0.42, 10.91], [-1.0, -2.25, 11.73], [-2.99, -8.07, 12.69], [-12.97, -6.26, 13.47], [-12.97, -11.0, 13.68], [-2.99, -4.33, 14.57], [-14.97, -9.64, 14.85], [-1.0, -2.0, 15.57], [-12.97, -7.3, 15.85], [-2.99, -0.63, 16.74], [-2.99, -5.38, 16.95], [-12.97, -3.57, 17.73], [-14.97, -9.39, 18.69], [-12.97, -11.2, 19.46], [-12.97, -6.45, 19.68], [-2.99, -1.49, 20.57], [-2.99, -7.81, 20.85], [-12.97, -3.82, 21.57], [-12.97, -10.15, 21.85], [-2.99, -5.18, 22.74], [-2.99, -0.44, 22.95], [-1.0, -2.25, 23.73], [-2.99, -8.09, 24.64], [-12.94, -6.24, 25.46], [-12.95, -11.0, 25.7], [-2.94, -4.37, 26.56], [-14.95, -9.58, 26.82], [-0.99, -1.78, 27.79], [-12.94, -7.38, 27.79], [-2.98, -0.51, 29.01], [-2.92, -5.33, 28.94], [-12.94, -3.61, 29.83], [-15.35, -10.2, 54.89], [-3.02, -1.6, 53.7], [-12.19, -9.14, 53.36], [-0.43, -0.35, 52.8], [-8.92, -10.33, 51.79], [-12.47, -11.22, 51.64], [-6.48, -11.21, 50.99], [-14.91, -10.34, 50.84], [-9.06, -8.1, 49.82], [-6.21, -9.14, 49.28], [-11.68, -9.37, 49.0], [-9.41, -10.16, 47.68], [-14.74, -8.23, 47.08], [-6.35, -11.3, 45.77], [-12.87, -11.09, 45.48], [-1.08, -2.28, 44.95], [-8.25, -8.39, 43.88], [-11.79, -9.31, 43.77], [-3.14, -1.54, 43.09], [-14.23, -8.4, 42.99], [-9.72, -10.04, 41.92], [-6.88, -11.07, 41.38], [-11.01, -7.43, 41.1], [-6.09, -0.47, 39.78], [-15.4, -10.17, 39.18], [-3.03, -1.6, 37.87], [-12.2, -9.15, 37.59], [-0.41, -0.36, 37.04], [-8.88, -10.36, 36.0], [-12.44, -11.24, 35.88], [-6.43, -11.25, 35.17], [-14.9, -10.35, 35.09], [-9.07, -8.15, 34.05], [-6.2, -9.15, 33.47], [-11.65, -9.38, 33.13], [-9.35, -10.22, 31.91], [-12.69, -2.44, 54.89], [-4.35, -5.48, 53.7], [-9.52, -1.38, 53.36], [-1.76, -4.23, 52.8], [-6.26, -2.58, 51.79], [-9.81, -3.46, 51.64], [-3.82, -3.45, 50.99], [-12.25, -2.59, 50.84], [-6.4, -0.34, 49.82], [-3.55, -1.38, 49.28], [-9.02, -1.62, 49.0], [-6.75, -2.4, 47.68], [-12.08, -0.47, 47.08], [-3.69, -3.54, 45.77], [-10.21, -3.33, 45.48], [-2.41, -6.16, 44.95], [-5.58, -0.63, 43.88], [-9.13, -1.55, 43.77], [-4.47, -5.42, 43.09], [-11.57, -0.64, 42.99], [-7.06, -2.28, 41.92], [-4.22, -3.32, 41.38], [-12.34, -11.31, 41.1], [-7.42, -4.34, 39.78], [-12.74, -2.41, 39.18], [-4.36, -5.48, 37.87], [-9.54, -1.39, 37.59], [-1.74, -4.24, 37.05], [-6.23, -2.6, 36.02], [-9.78, -3.48, 35.88], [-3.77, -3.47, 35.18], [-12.24, -2.6, 35.09], [-6.4, -0.35, 34.06], [-3.54, -1.39, 33.46], [-9.03, -1.58, 33.25], [-6.74, -2.42, 32.02], [-14.02, -6.32, 54.89], [-5.68, -9.36, 53.7], [-10.86, -5.26, 53.36], [-3.09, -8.11, 52.8], [-7.59, -6.46, 51.79], [-11.14, -7.34, 51.64], [-5.15, -7.33, 50.99], [-13.58, -6.46, 50.84], [-7.73, -4.22, 49.82], [-4.88, -5.26, 49.28], [-10.35, -5.49, 49.0], [-8.08, -6.28, 47.68], [-13.41, -4.35, 47.08], [-5.02, -7.42, 45.77], [-11.54, -7.21, 45.48], [-3.74, -10.04, 44.95], [-6.91, -4.51, 43.88], [-10.46, -5.43, 43.77], [-5.8, -9.3, 43.09], [-12.9, -4.52, 42.99], [-8.39, -6.16, 41.92], [-5.55, -7.2, 41.38], [-9.68, -3.56, 41.1], [-8.75, -8.22, 39.78], [-14.07, -6.29, 39.18], [-5.69, -9.36, 37.87], [-10.87, -5.27, 37.59], [-3.07, -8.11, 37.05], [-7.57, -6.49, 35.99], [-11.12, -7.36, 35.88], [-5.1, -7.36, 35.18], [-13.57, -6.47, 35.08], [-7.74, -4.23, 34.07], [-4.88, -5.26, 33.47], [-10.33, -5.48, 33.14], [-8.02, -6.36, 31.98]], "largest_force_eV_per_A": 0.046}, "run_times": ["structure search with the learned potential PET-MAD and D3 (228 atoms): 421 s on 16 vCPUs (AMD EPYC).", "r²SCAN+rVV10 potentials and edges of a bulk crystal in our DFT code, 2 runs (12 to 20 atoms): 13 to 27 s each on 16 vCPUs (AMD EPYC, Intel Xeon).", "HSE06 band edges of a bulk crystal in our DFT code, 2 runs (12 to 20 atoms): 43 to 47 s each on 16 vCPUs (AMD EPYC, Intel Xeon).", "r²SCAN+rVV10 relaxation of a slab in our DFT code (228 atoms): 392 s on 60 vCPUs (Intel Xeon).", "r²SCAN+rVV10 single point of a slab in our DFT code (228 atoms): 291 s on 60 vCPUs (Intel Xeon).", "r²SCAN+rVV10 relaxation of a slab in our DFT code, 2 runs (108 to 120 atoms): 201 to 376 s each on 16 vCPUs (AMD EPYC, Intel Xeon).", "r²SCAN+rVV10 single point of a slab in our DFT code, 2 runs (108 to 120 atoms): 170 to 201 s each on 16 vCPUs (Intel Xeon).", "r²SCAN+rVV10 relaxation of a slab in our DFT code, with no result as it stopped with an error, 2 runs: 374 to 387 s each on 16 vCPUs (Intel Xeon).", "r²SCAN+rVV10 single point of a slab in our DFT code, with no result as it stopped with an error, 2 runs: 352 to 419 s each on 16 vCPUs (Intel Xeon)."]}